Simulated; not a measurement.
{"subject": "Diffusion of Ti along the Σ17 (530)[001] symmetric tilt boundary of Mo (bcc)", "series": ["Solutes and the host's own atoms diffusing along the Σ17 (530)[001] symmetric tilt boundary of Mo (bcc), in which the moving element changes", "Diffusion of Ti along grain boundaries of Mo (bcc), in which the boundary changes", "Diffusion of Ti along the Σ17 (530)[001] symmetric tilt boundary of metals, in which the host changes"], "method": "Plane-wave PAW r²SCAN, at a cutoff of 450 eV, with no spin–orbit coupling, zero-point energy, tunnelling or entropy. The periodic cell has 144 sites and one defect, 9.5 Å from its images. Its size is fixed, as are the atoms at its second boundary, 13.2 Å away. The perfect crystal's cell has 128 sites, and meshes that are about as dense. A learned potential proposed the defect's forms and the hops between them, some of several atoms at once, within about 4.5 Å of the boundary. An optimiser of ours then relaxed on r²SCAN's forces the forms that might be lowest, and the forms and saddles of the lowest routes, aiming at 0.03 eV/Å, on 4 k-points and with a Gaussian smearing of 0.25 eV. Those runs had no spin. It passed by those of the host's hops that the potential, corrected by the case's DFT results, put about 0.3 eV or more under their route's top. For some lesser hop it found only a path that stays under the route's top, and no saddle. Hops in which atoms pass from site to site in a ring round the cell were left out. Each relaxed hop was traced from end to end, in steps that move no atom by more than about 1 Å, so a short one may have no points but its ends and its top. No frequencies were calculated. Each energy is a single point on 25 k-points, with a search for lower electronic states, extrapolated from a smearing of 0.15 eV. There the program solves a few k-points and interpolates to the rest, and the search's trials take a coarser mesh. The other methods are such single points on r²SCAN's deciding structures, on 25 k-points, scaled to their own volume of Mo: PBEsol (330 eV, lengths × 0.9932) and RPBE (330 eV, lengths × 1.008). Lengths, charges and moments are r²SCAN's. A route is a chain of hops that carries Ti on without end, at least partly along the named direction, and its migration barrier is its highest point over that defect's lowest form. A guest and its vacancy or extra atom travel together, within about half the cell's width, so routes on which they part are left out. Each activation energy counts from the lowest state in its own cell, so where the boundary binds the mover it can have a higher one than the crystal and still carry more. An activation energy adds the cost of forming that defect from the lowest state of Ti in the same cell, with the host's atoms taken from or given to the perfect crystal.", "known_errors": "In random cases without a gap, a second search, twice as hard and on another potential, changed the easiest direction's value by 0.03 eV on average (2% of the mean value), and by over 0.1 eV in 4 of 32, and the other direction's by 0.02 eV on average (1% of the mean value), and by over 0.1 eV in 3 of 32. In tests, mostly of metals' grain boundaries, a new search in a cell of about twice the area changed the easiest direction's value by 0.15 eV on average (8% of the mean value), and by over 0.1 eV in 7 of 12, and the other direction's by 0.13 eV on average (6% of the mean value), and by over 0.1 eV in 3 of 11. One ordered boundary or interface at 0 K isn't a real one, which is more disordered and has many routes.", "lab_check": "This sort missed its lab check, of activation energies in metals. Differences between guests in one metal were off by 0.41 eV, or 148% of their measured size. Differences between metals' self-diffusion were off by 0.50 eV, or 54% of their measured size. Most guests' measurements are of the triple product, which includes segregation, and were compared with the route's top over the guest in the perfect crystal. The median of three of our higher-energy boundaries stood for a polycrystal. Each was taken in its easiest direction, though a real polycrystal needs the harder ones too.", "clean_boundary": {"method": "r²SCAN", "crystal": "bcc", "sigma": 17, "disorientation_deg": 28.07, "energy_J_m2": 2.053, "excess_volume_A": 0.22, "work_of_separation_J_m2": 4.55, "roomiest_hole_radius_A": 2.0, "roomiest_hole_radius_in_the_bulk_A": 1.76, "repeat_in_coincidence_cells": 1, "found_by": "A search of 2,924 trials on interatomic potentials, ranked by the learned PET-MAD, varied the grains' slide, the boundary's number of atoms and its repeat, at the crystal's composition. r²SCAN relaxed the lowest candidates, and this is the lowest of those that ended soundly, or the simplest that ties with it."}, "doubts": ["Some of these results are doubtful; see the notes after them."], "in_the_perfect_crystal": [{"defect": "Ti on a site", "searched": {"PET-MAD": {"starts": 5, "forms": 1}, "r²SCAN": {"forms": 1}}, "forms": [{"form": "A", "Ti": {"neighbours_A": {"Mo": [2.74, 2.74, 2.74, 2.74, 2.74, 2.74, 2.74, 2.74, 3.14, 3.14, 3.14, 3.14, 3.14, 3.14]}, "next_atom_beyond_those_A": 4.46, "Voronoi_volume_A3": 15.8, "from_the_nearest_Mo_site_A": 0.0, "Bader_charge_e": 1.2}, "over_the_lowest_form_eV": {"r²SCAN": 0.0}}], "lowest_form_over_the_lowest_state_of_Ti_here_eV": {"r²SCAN": 0.0, "PBEsol": 0.0, "RPBE": 0.0}}, {"defect": "Ti in place of Mo, with one Mo vacancy", "searched": {"PET-MAD": {"starts": 25, "forms": 8, "paths": 19}, "r²SCAN": {"forms": 7, "paths": 3}}, "forms": [{"form": "A", "Ti": {"neighbours_A": {"Mo": [2.74, 2.74, 2.74, 2.74, 2.74, 2.74, 2.75, 2.75, 3.14, 3.14, 3.14, 3.14, 3.15, 3.15]}, "next_atom_beyond_those_A": 4.46, "Voronoi_volume_A3": 15.8, "from_the_nearest_Mo_site_A": 0.0, "Bader_charge_e": 1.21}, "emptiest_Mo_site_before_it_was_emptied": {"neighbours_A": {"Mo": [2.73, 2.73, 2.73, 2.73, 2.73, 2.73, 2.73, 2.73, 3.15, 3.15, 3.15, 3.15, 3.15, 3.15]}, "next_atom_beyond_those_A": 4.46, "Voronoi_volume_A3": 15.6}, "nearest_atom_to_that_site_now_A": 2.71, "Ti_to_that_A": 6.86, "over_the_lowest_form_eV": {"r²SCAN": 0.0}}, {"form": "B", "Ti": {"neighbours_A": {"Mo": [2.74, 2.74, 2.74, 2.74, 2.74, 2.74, 2.74, 2.74, 3.14, 3.14, 3.14, 3.14, 3.17, 3.17]}, "next_atom_beyond_those_A": 4.46, "Voronoi_volume_A3": 15.8, "from_the_nearest_Mo_site_A": 0.0, "Bader_charge_e": 1.19}, "emptiest_Mo_site_before_it_was_emptied": {"neighbours_A": {"Mo": [2.73, 2.73, 2.73, 2.73, 2.73, 2.73, 2.73, 2.73, 3.15, 3.15, 3.15, 3.15, 3.15, 3.15]}, "next_atom_beyond_those_A": 4.46, "Voronoi_volume_A3": 15.6}, "nearest_atom_to_that_site_now_A": 2.71, "Ti_to_that_A": 6.3, "over_the_lowest_form_eV": {"r²SCAN": 0.02}}, {"form": "C", "Ti": {"neighbours_A": {"Mo": [2.74, 2.74, 2.74, 2.74, 2.74, 2.74, 2.75, 2.75, 3.13, 3.13, 3.13, 3.13, 3.15, 3.15]}, "next_atom_beyond_those_A": 4.45, "Voronoi_volume_A3": 15.8, "from_the_nearest_Mo_site_A": 0.01, "Bader_charge_e": 1.21}, "emptiest_Mo_site_before_it_was_emptied": {"neighbours_A": {"Mo": [2.73, 2.73, 2.73, 2.73, 2.73, 2.73, 2.73, 2.73, 3.15, 3.15, 3.15, 3.15, 3.15, 3.15]}, "next_atom_beyond_those_A": 4.46, "Voronoi_volume_A3": 15.6}, "nearest_atom_to_that_site_now_A": 2.7, "Ti_to_that_A": 4.45, "over_the_lowest_form_eV": {"r²SCAN": 0.05}}, {"form": "D", "Ti": {"neighbours_A": {"Mo": [2.72, 2.72, 2.72, 2.76, 2.76, 2.76, 2.82, 3.09, 3.09, 3.09, 3.18, 3.18, 3.18]}, "next_atom_beyond_those_A": 4.36, "Voronoi_volume_A3": 17.5, "from_the_nearest_Mo_site_A": 0.09, "Bader_charge_e": 1.21}, "emptiest_Mo_site_before_it_was_emptied": {"neighbours_A": {"Mo": [2.73, 2.73, 2.73, 2.73, 2.73, 2.73, 2.73, 2.73, 3.15, 3.15, 3.15, 3.15, 3.15, 3.15]}, "next_atom_beyond_those_A": 4.46, "Voronoi_volume_A3": 15.6}, "nearest_atom_to_that_site_now_A": 2.64, "Ti_to_that_A": 2.64, "over_the_lowest_form_eV": {"r²SCAN": 0.14}}], "lowest_form_over_the_lowest_state_of_Ti_here_eV": {"r²SCAN": 3.07, "PBEsol": 2.99, "RPBE": 2.77}, "main_hops": [{"hop": 1, "between_forms": ["D", "D"], "atoms_that_move_A": [["Ti", 2.55]], "Ti_at_the_top": {"neighbours_A": {"Mo": [2.69, 2.69, 2.69, 2.69, 2.69, 2.69]}, "next_atom_beyond_those_A": 3.38, "Voronoi_volume_A3": 19.6, "Bader_charge_e": 1.18}, "top_over_its_two_ends_eV": {"r²SCAN": [1.12, 1.12]}, "top_over_the_lowest_form_eV": {"r²SCAN": 1.26}}, {"hop": 2, "between_forms": ["C", "D"], "atoms_that_move_A": [["Mo", 2.68]], "Mo_at_the_top": {"neighbours_A": {"Mo": [2.65, 2.65, 2.66, 2.69, 2.69, 2.7]}, "next_atom_beyond_those_A": 3.22, "Voronoi_volume_A3": 19.3, "Bader_charge_e": 0.09}, "top_over_its_two_ends_eV": {"r²SCAN": [1.44, 1.35]}, "top_over_the_lowest_form_eV": {"r²SCAN": 1.49}}], "lowest_route_in_any_direction": {"hops_in_a_repeat": 7, "repeat_A": 2.74, "highest_hop": 2, "migration_barrier_eV": {"r²SCAN": 1.49, "PBEsol": 1.4, "RPBE": 1.32}}}, {"defect": "Ti as an interstitial, or on a site beside an interstitial Mo atom", "not_calculated": "The learned potential put this defect's forms, and any routes that it found, over 1 eV above another's."}], "at_the_boundary": [{"defect": "Ti on a site", "searched": {"PET-MAD": {"starts": 24, "forms": 8}, "r²SCAN": {"forms": 5}}, "forms": [{"form": "A", "Ti": {"height_A": 3.02, "neighbours_A": {"Mo": [2.68, 2.75, 2.75, 2.76, 2.79, 2.8, 2.82, 3.03, 3.04, 3.04, 3.14, 3.14, 3.18, 3.19]}, "next_atom_beyond_those_A": 4.23, "Voronoi_volume_A3": 16.4, "from_the_nearest_Mo_site_A": 0.02, "Bader_charge_e": 1.22}, "over_the_lowest_form_eV": {"r²SCAN": 0.0}}, {"form": "B", "Ti": {"height_A": 0.57, "neighbours_A": {"Mo": [2.68, 2.74, 2.76, 2.83, 2.85, 2.86, 3.11, 3.14, 3.14, 3.18, 3.2, 3.27, 3.38]}, "next_atom_beyond_those_A": 3.42, "Voronoi_volume_A3": 18.0, "from_the_nearest_Mo_site_A": 0.1, "Bader_charge_e": 1.22}, "over_the_lowest_form_eV": {"r²SCAN": 0.04}}, {"form": "C", "Ti": {"height_A": 1.9, "neighbours_A": {"Mo": [2.66, 2.71, 2.73, 2.77, 2.86, 2.88, 2.9, 2.97, 3.12, 3.15, 3.16, 3.21, 3.22, 3.23]}, "next_atom_beyond_those_A": 4.02, "Voronoi_volume_A3": 17.0, "from_the_nearest_Mo_site_A": 0.05, "Bader_charge_e": 1.21}, "over_the_lowest_form_eV": {"r²SCAN": 0.11}}], "lowest_form_over_the_lowest_state_of_Ti_here_eV": {"r²SCAN": 0.0, "PBEsol": 0.0, "RPBE": 0.0}}, {"defect": "Ti in place of Mo, with one Mo vacancy", "searched": {"PET-MAD": {"starts": 284, "forms": 268, "paths": 853}, "r²SCAN": {"forms": 63, "paths": 21, "further_tops_looked_at": 38}}, "forms": [{"form": "A", "Ti": {"height_A": 1.09, "neighbours_A": {"Mo": [2.68, 2.74, 2.83, 2.85, 2.88, 2.95, 2.99, 3.02, 3.07, 3.25, 3.36, 3.39]}, "next_atom_beyond_those_A": 3.71, "Voronoi_volume_A3": 19.4, "from_the_nearest_Mo_site_A": 0.57, "Bader_charge_e": 1.22}, "emptiest_Mo_site_before_it_was_emptied": {"height_A": 0.52, "neighbours_A": {"Mo": [2.45, 2.52, 2.68, 2.74, 2.75, 2.79, 2.9, 2.99, 3.07, 3.15, 3.15, 3.2]}, "next_atom_beyond_those_A": 3.53, "Voronoi_volume_A3": 15.9}, "nearest_atom_to_that_site_now_A": 1.88, "Ti_to_that_A": 1.88, "over_the_lowest_form_eV": {"r²SCAN": 0.0}}, {"form": "B", "Ti": {"height_A": 3.0, "neighbours_A": {"Mo": [2.7, 2.75, 2.76, 2.76, 2.78, 2.79, 2.8, 2.96, 3.01, 3.04, 3.14, 3.15, 3.18, 3.18]}, "next_atom_beyond_those_A": 4.24, "Voronoi_volume_A3": 16.2, "from_the_nearest_Mo_site_A": 0.05, "Bader_charge_e": 1.23}, "emptiest_Mo_site_before_it_was_emptied": {"height_A": 0.52, "neighbours_A": {"Mo": [2.45, 2.52, 2.68, 2.74, 2.75, 2.79, 2.9, 2.99, 3.07, 3.15, 3.15, 3.2]}, "next_atom_beyond_those_A": 3.53, "Voronoi_volume_A3": 15.9}, "nearest_atom_to_that_site_now_A": 2.06, "Ti_to_that_A": 5.05, "over_the_lowest_form_eV": {"r²SCAN": 0.06}}, {"form": "C", "Ti": {"height_A": 2.98, "neighbours_A": {"Mo": [2.71, 2.73, 2.77, 2.78, 2.79, 2.81, 2.86, 3.0, 3.02, 3.07, 3.1, 3.16, 3.16, 3.2]}, "next_atom_beyond_those_A": 4.25, "Voronoi_volume_A3": 16.5, "from_the_nearest_Mo_site_A": 0.08, "Bader_charge_e": 1.24}, "emptiest_Mo_site_before_it_was_emptied": {"height_A": 0.52, "neighbours_A": {"Mo": [2.45, 2.52, 2.68, 2.74, 2.75, 2.79, 2.9, 2.99, 3.07, 3.15, 3.15, 3.2]}, "next_atom_beyond_those_A": 3.53, "Voronoi_volume_A3": 15.9}, "nearest_atom_to_that_site_now_A": 2.07, "Ti_to_that_A": 4.19, "over_the_lowest_form_eV": {"r²SCAN": 0.08}}, {"form": "D", "Ti": {"height_A": 2.26, "neighbours_A": {"Mo": [2.65, 2.73, 2.8, 2.8, 2.83, 2.89, 2.94, 3.05, 3.17, 3.25, 3.26, 3.3]}, "next_atom_beyond_those_A": 3.67, "Voronoi_volume_A3": 19.0, "from_the_nearest_Mo_site_A": 0.37, "Bader_charge_e": 1.2}, "emptiest_Mo_site_before_it_was_emptied": {"height_A": 0.52, "neighbours_A": {"Mo": [2.45, 2.52, 2.68, 2.74, 2.75, 2.79, 2.9, 2.99, 3.07, 3.15, 3.15, 3.2]}, "next_atom_beyond_those_A": 3.53, "Voronoi_volume_A3": 15.9}, "nearest_atom_to_that_site_now_A": 2.08, "Ti_to_that_A": 2.17, "over_the_lowest_form_eV": {"r²SCAN": 0.13}}, {"form": "E", "Ti": {"height_A": 0.55, "neighbours_A": {"Mo": [2.42, 2.46, 2.67, 2.75, 2.76, 2.84, 2.9, 2.99, 3.01, 3.04, 3.1]}, "next_atom_beyond_those_A": 3.65, "Voronoi_volume_A3": 15.8, "from_the_nearest_Mo_site_A": 0.08, "Bader_charge_e": 0.99}, "emptiest_Mo_site_before_it_was_emptied": {"height_A": 0.52, "neighbours_A": {"Mo": [2.45, 2.52, 2.68, 2.74, 2.75, 2.79, 2.9, 2.99, 3.07, 3.15, 3.15, 3.2]}, "next_atom_beyond_those_A": 3.53, "Voronoi_volume_A3": 15.9}, "nearest_atom_to_that_site_now_A": 2.07, "Ti_to_that_A": 3.16, "over_the_lowest_form_eV": {"r²SCAN": 0.41}}, {"form": "F", "Ti": {"height_A": 0.66, "neighbours_A": {"Mo": [2.67, 2.73, 2.82, 2.84, 2.84, 2.98, 3.03, 3.13, 3.18, 3.31, 3.34, 3.36, 3.37]}, "next_atom_beyond_those_A": 3.58, "Voronoi_volume_A3": 20.1, "from_the_nearest_Mo_site_A": 0.13, "Bader_charge_e": 1.21}, "emptiest_Mo_site_before_it_was_emptied": {"height_A": 1.95, "neighbours_A": {"Mo": [2.64, 2.65, 2.7, 2.73, 2.83, 2.85, 2.87, 2.99, 3.15, 3.15, 3.2, 3.2, 3.21, 3.25]}, "next_atom_beyond_those_A": 4.07, "Voronoi_volume_A3": 16.7}, "nearest_atom_to_that_site_now_A": 2.54, "Ti_to_that_A": 2.84, "over_the_lowest_form_eV": {"r²SCAN": 1.36}}, {"form": "G", "Ti": {"height_A": 1.81, "neighbours_A": {"Mo": [2.68, 2.72, 2.74, 2.84, 2.88, 2.94, 2.96, 3.14, 3.15, 3.2, 3.28, 3.29, 3.37]}, "next_atom_beyond_those_A": 3.92, "Voronoi_volume_A3": 19.6, "from_the_nearest_Mo_site_A": 0.17, "Bader_charge_e": 1.2}, "emptiest_Mo_site_before_it_was_emptied": {"height_A": 0.65, "neighbours_A": {"Mo": [2.68, 2.68, 2.74, 2.77, 2.79, 2.87, 3.04, 3.15, 3.15, 3.17, 3.25, 3.28, 3.29]}, "next_atom_beyond_those_A": 3.44, "Voronoi_volume_A3": 17.6}, "nearest_atom_to_that_site_now_A": 2.48, "Ti_to_that_A": 2.73, "over_the_lowest_form_eV": {"r²SCAN": 1.4}}], "lowest_form_over_the_lowest_state_of_Ti_here_eV": {"r²SCAN": 1.24, "PBEsol": 1.28, "RPBE": 1.12}, "main_hops": [{"hop": 1, "between_forms": ["F", "one that isn't listed"], "atoms_that_move_A": [["Mo", 2.43]], "Mo_at_the_top": {"height_A": 1.67, "neighbours_A": {"Mo": [2.53, 2.55, 2.63, 2.79, 2.84, 2.84, 3.08, 3.1], "Ti": [2.94]}, "next_atom_beyond_those_A": 3.59, "Voronoi_volume_A3": 19.0, "Bader_charge_e": -0.1}, "top_over_the_lowest_form_eV": {"r²SCAN": 1.7}}, {"hop": 2, "between_forms": ["one that isn't listed", "one that isn't listed"], "atoms_that_move_A": [["Mo", 2.56]], "Mo_at_the_top": {"height_A": 0.61, "neighbours_A": {"Mo": [2.48, 2.65, 2.67, 2.68, 2.78, 2.85, 3.01]}, "next_atom_beyond_those_A": 3.28, "Voronoi_volume_A3": 19.3, "Bader_charge_e": 0.0}, "top_over_the_lowest_form_eV": {"r²SCAN": 1.71}}, {"hop": 3, "between_forms": ["one that isn't listed", "one that isn't listed"], "atoms_that_move_A": [["Ti", 2.89]], "Ti_at_the_top": {"height_A": 1.16, "neighbours_A": {"Mo": [2.54, 2.56, 2.65, 2.66, 2.67, 2.74]}, "next_atom_beyond_those_A": 3.19, "Voronoi_volume_A3": 18.5, "Bader_charge_e": 1.04}, "top_over_the_lowest_form_eV": {"r²SCAN": 1.72}}, {"hop": 4, "between_forms": ["one that isn't listed", "one that isn't listed"], "atoms_that_move_A": [["Mo", 2.57]], "Mo_at_the_top": {"height_A": 0.6, "neighbours_A": {"Mo": [2.47, 2.65, 2.67, 2.69, 2.77, 2.88, 3.0]}, "next_atom_beyond_those_A": 3.25, "Voronoi_volume_A3": 19.3, "Bader_charge_e": 0.0}, "top_over_the_lowest_form_eV": {"r²SCAN": 1.73}}, {"hop": 5, "between_forms": ["one that isn't listed", "D"], "atoms_that_move_A": [["Mo", 2.93]], "Mo_at_the_top": {"height_A": 1.03, "neighbours_A": {"Mo": [2.49, 2.56, 2.61, 2.66, 2.76], "Ti": [2.53]}, "next_atom_beyond_those_A": 3.16, "Voronoi_volume_A3": 17.7, "Bader_charge_e": -0.22}, "top_over_the_lowest_form_eV": {"r²SCAN": 1.73}}, {"hop": 6, "between_forms": ["D", "E"], "atoms_that_move_A": [["Mo", 2.94], ["Ti", 2.16]], "Ti_at_the_top": {"height_A": 0.69, "neighbours_A": {"Mo": [2.51, 2.53, 2.65, 2.69, 2.87, 2.87, 2.9, 2.9, 2.98, 3.0, 3.27]}, "next_atom_beyond_those_A": 3.62, "Voronoi_volume_A3": 16.6, "Bader_charge_e": 1.06}, "top_over_its_two_ends_eV": {"r²SCAN": [1.67, 1.39]}, "top_over_the_lowest_form_eV": {"r²SCAN": 1.79}}, {"hop": 7, "between_forms": ["one that isn't listed", "one that isn't listed"], "atoms_that_move_A": [["Mo", 2.77]], "Mo_at_the_top": {"height_A": 0.55, "neighbours_A": {"Mo": [2.5, 2.57, 2.58]}, "next_atom_beyond_those_A": 2.86, "Voronoi_volume_A3": 19.0, "Bader_charge_e": -0.1}, "top_over_the_lowest_form_eV": {"r²SCAN": 1.8}}, {"hop": 8, "between_forms": ["F", "G"], "atoms_that_move_A": [["Ti", 2.69]], "Ti_at_the_top": {"height_A": 0.51, "neighbours_A": {"Mo": [2.54, 2.81, 2.9, 2.98, 3.12, 3.15, 3.16, 3.24, 3.25, 3.3, 3.39]}, "next_atom_beyond_those_A": 3.77, "Voronoi_volume_A3": 22.2, "Bader_charge_e": 1.21}, "top_over_its_two_ends_eV": {"r²SCAN": [0.45, 0.42]}, "top_over_the_lowest_form_eV": {"r²SCAN": 1.82}}], "lowest_route_along_[001]": {"hops_in_a_repeat": 15, "repeat_A": {"[001]": 3.15, "[3-50]": 0.0}, "highest_hop": 6, "migration_barrier_eV": {"r²SCAN": 1.79, "PBEsol": 1.74, "RPBE": 1.68}}, "lowest_route_along_[3-50]": {"hops_in_a_repeat": 40, "repeat_A": {"[001]": 4.73, "[3-50]": 9.19}, "highest_hop": 8, "migration_barrier_eV": {"r²SCAN": 1.82, "PBEsol": 1.82, "RPBE": 1.72}}}, {"defect": "Ti as an interstitial, or on a site beside an interstitial Mo atom", "searched": {"PET-MAD": {"starts": 202, "forms": 43, "paths": 386}, "r²SCAN": {"forms": 21, "paths": 13, "further_tops_looked_at": 3}}, "forms": [{"form": "A", "Ti": {"height_A": 3.01, "neighbours_A": {"Mo": [2.7, 2.73, 2.74, 2.76, 2.79, 2.81, 2.88, 3.04, 3.05, 3.15, 3.21, 3.21, 3.25, 3.36, 3.38]}, "next_atom_beyond_those_A": 4.24, "Voronoi_volume_A3": 17.0, "from_the_nearest_Mo_site_A": 0.08, "Bader_charge_e": 1.23}, "Mo_atom_farthest_off_a_site": {"height_A": 0.27, "neighbours_A": {"Mo": [2.33, 2.39, 2.61, 2.67, 2.69, 2.74, 2.8, 2.82, 2.99, 2.99]}, "next_atom_beyond_those_A": 3.36, "Voronoi_volume_A3": 14.4, "from_the_nearest_Mo_site_A": 1.35}, "Ti_to_that_A": 3.36, "host_atoms_well_off_their_sites": 2, "over_the_lowest_form_eV": {"r²SCAN": 0.0}}, {"form": "B", "Ti": {"height_A": 2.66, "neighbours_A": {"Mo": [2.6, 2.67, 2.71, 2.72, 2.73, 2.74, 2.83, 2.85, 2.97, 3.07, 3.14, 3.14, 3.15, 3.23]}, "next_atom_beyond_those_A": 4.31, "Voronoi_volume_A3": 15.5, "from_the_nearest_Mo_site_A": 0.11, "Bader_charge_e": 1.2}, "Mo_atom_farthest_off_a_site": {"height_A": 0.28, "neighbours_A": {"Mo": [2.34, 2.39, 2.63, 2.66, 2.68, 2.74, 2.81, 2.82, 3.0], "Ti": [2.97]}, "next_atom_beyond_those_A": 3.4, "Voronoi_volume_A3": 14.5, "from_the_nearest_Mo_site_A": 1.37}, "Ti_to_that_A": 2.97, "host_atoms_well_off_their_sites": 2, "over_the_lowest_form_eV": {"r²SCAN": 0.0}}, {"form": "C", "Ti": {"height_A": 3.71, "neighbours_A": {"Mo": [2.61, 2.7, 2.73, 2.73, 2.74, 2.75, 2.81, 2.82, 2.97, 3.08, 3.14, 3.14, 3.15, 3.18]}, "next_atom_beyond_those_A": 4.31, "Voronoi_volume_A3": 15.5, "from_the_nearest_Mo_site_A": 0.11, "Bader_charge_e": 1.2}, "Mo_atom_farthest_off_a_site": {"height_A": 0.26, "neighbours_A": {"Mo": [2.33, 2.4, 2.61, 2.65, 2.71, 2.73, 2.81, 2.83, 2.98, 3.0]}, "next_atom_beyond_those_A": 3.4, "Voronoi_volume_A3": 14.5, "from_the_nearest_Mo_site_A": 1.34}, "Ti_to_that_A": 4.48, "host_atoms_well_off_their_sites": 2, "over_the_lowest_form_eV": {"r²SCAN": 0.03}}, {"form": "D", "Ti": {"height_A": 1.96, "neighbours_A": {"Mo": [2.69, 2.69, 2.75, 2.77, 2.77, 2.86, 2.88, 3.01, 3.13, 3.2, 3.21, 3.27, 3.29, 3.34, 3.49]}, "next_atom_beyond_those_A": 4.12, "Voronoi_volume_A3": 17.3, "from_the_nearest_Mo_site_A": 0.11, "Bader_charge_e": 1.21}, "Mo_atom_farthest_off_a_site": {"height_A": 0.22, "neighbours_A": {"Mo": [2.33, 2.4, 2.59, 2.64, 2.68, 2.8, 2.86, 3.02, 3.04], "Ti": [2.77]}, "next_atom_beyond_those_A": 3.35, "Voronoi_volume_A3": 14.6, "from_the_nearest_Mo_site_A": 1.35}, "Ti_to_that_A": 2.77, "host_atoms_well_off_their_sites": 2, "over_the_lowest_form_eV": {"r²SCAN": 0.1}}, {"form": "E", "Ti": {"height_A": 1.28, "neighbours_A": {"Mo": [2.28, 2.39]}, "next_atom_beyond_those_A": 2.65, "Voronoi_volume_A3": 14.7, "from_the_nearest_Mo_site_A": 1.01, "Bader_charge_e": 0.95}, "Mo_atom_farthest_off_a_site": {"height_A": 0.23, "neighbours_A": {"Ti": [2.28], "Mo": [2.4, 2.63, 2.64, 2.71, 2.74, 2.84, 2.85, 2.96, 3.03]}, "next_atom_beyond_those_A": 3.38, "Voronoi_volume_A3": 14.5, "from_the_nearest_Mo_site_A": 1.28}, "Ti_to_that_A": 2.28, "host_atoms_well_off_their_sites": 1, "over_the_lowest_form_eV": {"r²SCAN": 0.18}}, {"form": "F", "Ti": {"height_A": 0.53, "neighbours_A": {"Mo": [2.57, 2.57, 2.62, 2.65, 2.73, 2.82, 2.83, 2.83, 3.04, 3.09, 3.15, 3.18, 3.24]}, "next_atom_beyond_those_A": 4.17, "Voronoi_volume_A3": 15.4, "from_the_nearest_Mo_site_A": 0.15, "Bader_charge_e": 1.09}, "Mo_atom_farthest_off_a_site": {"height_A": 0.26, "neighbours_A": {"Mo": [2.33, 2.39, 2.59, 2.65, 2.75, 2.8, 2.83, 2.99, 3.01], "Ti": [2.73]}, "next_atom_beyond_those_A": 3.39, "Voronoi_volume_A3": 14.5, "from_the_nearest_Mo_site_A": 1.36}, "Ti_to_that_A": 2.73, "host_atoms_well_off_their_sites": 2, "over_the_lowest_form_eV": {"r²SCAN": 0.31}}, {"form": "G", "Ti": {"height_A": 0.78, "neighbours_A": {"Mo": [2.3, 2.36, 2.61, 2.67, 2.72, 2.74, 2.77, 2.79, 2.93, 3.01]}, "next_atom_beyond_those_A": 3.45, "Voronoi_volume_A3": 14.2, "from_the_nearest_Mo_site_A": 1.63, "Bader_charge_e": 0.88}, "over_the_lowest_form_eV": {"r²SCAN": 0.49}}], "lowest_form_over_the_lowest_state_of_Ti_here_eV": {"r²SCAN": 1.48, "PBEsol": 1.5, "RPBE": 1.36}, "main_hops": [{"hop": 1, "between_forms": ["one that isn't listed", "G"], "atoms_that_move_A": [["Ti", 2.12], ["Mo", 1.04]], "Ti_at_the_top": {"height_A": 1.3, "neighbours_A": {"Mo": [2.36, 2.42, 2.58, 2.61, 2.62, 2.67]}, "next_atom_beyond_those_A": 3.02, "Voronoi_volume_A3": 16.0, "Bader_charge_e": 0.96}, "top_over_the_lowest_form_eV": {"r²SCAN": 1.2}}, {"hop": 2, "between_forms": ["G", "D"], "atoms_that_move_A": [["Mo", 2.74], ["Ti", 1.82], ["Mo", 0.87], ["Mo", 0.8]], "Ti_at_the_top": {"height_A": 1.02, "neighbours_A": {"Mo": [2.39, 2.48, 2.59, 2.63, 2.7, 2.82, 2.83, 2.87, 2.93]}, "next_atom_beyond_those_A": 3.17, "Voronoi_volume_A3": 15.3, "Bader_charge_e": 0.99}, "top_over_its_two_ends_eV": {"r²SCAN": [0.76, 1.15]}, "top_over_the_lowest_form_eV": {"r²SCAN": 1.25}}, {"hop": 3, "between_forms": ["one that isn't listed", "one that isn't listed"], "atoms_that_move_A": [["Ti", 2.49], ["Mo", 2.47], ["Mo", 1.46], ["Mo", 0.9]], "Ti_at_the_top": {"height_A": 0.59, "neighbours_A": {"Mo": [2.41, 2.44, 2.49, 2.55, 2.61, 2.82, 2.83, 2.86]}, "next_atom_beyond_those_A": 3.26, "Voronoi_volume_A3": 15.3, "Bader_charge_e": 0.89}, "top_over_the_lowest_form_eV": {"r²SCAN": 1.71}}, {"hop": 4, "between_forms": ["F", "E"], "atoms_that_move_A": [["Mo", 2.51], ["Ti", 2.41], ["Mo", 1.42], ["Mo", 0.9]], "Ti_at_the_top": {"height_A": 0.56, "neighbours_A": {"Mo": [2.49, 2.57, 2.59, 2.67, 2.75, 2.83, 2.83, 2.9, 2.95]}, "next_atom_beyond_those_A": 3.38, "Voronoi_volume_A3": 16.1, "Bader_charge_e": 0.99}, "top_over_its_two_ends_eV": {"r²SCAN": [1.51, 1.64]}, "top_over_the_lowest_form_eV": {"r²SCAN": 1.82}}], "lowest_route_along_[001]": {"hops_in_a_repeat": 4, "repeat_A": {"[001]": 3.15, "[3-50]": 0.0}, "highest_hop": 2, "migration_barrier_eV": {"r²SCAN": 1.25, "PBEsol": 1.19, "RPBE": 1.21}}, "lowest_route_along_[3-50]": {"hops_in_a_repeat": 12, "repeat_A": {"[001]": 1.58, "[3-50]": 9.19}, "highest_hop": 4, "migration_barrier_eV": {"r²SCAN": 1.82, "PBEsol": 1.75, "RPBE": 1.68}}}], "result": {"in the perfect crystal": {"carried_in_r²SCAN_by": "Ti in place of Mo, with one Mo vacancy", "activation_energy_eV": {"r²SCAN": 4.56, "PBEsol": 4.38, "RPBE": 4.09}}, "along [001]": {"carried_in_r²SCAN_by": "Ti as an interstitial, or on a site beside an interstitial Mo atom", "activation_energy_eV": {"r²SCAN": 2.72, "PBEsol": 2.69, "RPBE": 2.57}}, "along [3-50]": {"carried_in_r²SCAN_by": "Ti in place of Mo, with one Mo vacancy", "activation_energy_eV": {"r²SCAN": 3.06, "PBEsol": 3.1, "RPBE": 2.84}}, "segregation_energy_eV_negative_if_bound": {"r²SCAN": 0.09, "PBEsol": 0.11, "RPBE": 0.09}, "easiest_top_over_the_lowest_state_in_the_perfect_crystal_eV": {"r²SCAN": 2.81, "PBEsol": 2.8, "RPBE": 2.66}, "easiest_direction_less_the_perfect_crystal_eV": {"r²SCAN": -1.83, "PBEsol": -1.69, "RPBE": -1.52}, "agreement": "The methods agree on the sign. In r²SCAN, PBEsol and RPBE the activation energy is lower along the boundary. They span 0.31 eV, or 17% of the largest.", "with_the_segregation_energy_counted": {"about": "That difference plus the segregation energy is the change in the activation energy of the flux of Ti, while it's dilute and in equilibrium with the perfect crystal. A strongly bound one soon fills its sites, and then gains less.", "easiest_direction_less_the_perfect_crystal_eV": {"r²SCAN": -1.75, "PBEsol": -1.58, "RPBE": -1.43}, "agreement": "The methods agree on the sign. In r²SCAN, PBEsol and RPBE that flux has a lower activation energy along the boundary. They span 0.32 eV, or 18% of the largest."}, "log10_rates": {"about": "The common logarithm of (kT/h) exp(−E/kT), per second, with that activation energy as E. The prefactor is assumed, and entropies and correlation are left out, so it may be off by a few powers of ten.", "at_100_C": {"easiest direction": {"r²SCAN": -23.8, "PBEsol": -23.4, "RPBE": -21.8, "spread": 2.0}, "perfect crystal": {"r²SCAN": -48.7, "PBEsol": -46.3, "RPBE": -42.3, "spread": 6.4}}, "at_400_C": {"easiest direction": {"r²SCAN": -7.2, "PBEsol": -7.0, "RPBE": -6.1, "spread": 1.1}, "perfect crystal": {"r²SCAN": -21.0, "PBEsol": -19.6, "RPBE": -17.5, "spread": 3.5}}}}, "structures": {"of": "Ti as an interstitial, or on a site beside an interstitial Mo atom, at the boundary, relaxed in r²SCAN", "cell_A": [[9.4523, 0.0, 0.0], [4.7262, 9.186, 0.0], [0.0, 0.0, 26.3686]], "boundary_at_z_A": 13.18, "symbols": "Mo Mo Mo Mo Mo Mo Mo Mo Mo Mo Mo Mo Mo Mo Mo Mo Mo Mo Mo Mo Mo Mo Mo Mo Mo Mo Mo Mo Mo Mo Mo Mo Mo Mo Mo Mo Mo Mo Mo Mo Mo Mo Mo Mo Mo Mo Mo Mo Mo Mo Mo Mo Mo Mo Mo Mo Mo Mo Mo Mo Mo Mo Mo Mo Mo Mo Mo Mo Mo Mo Mo Mo Mo Mo Mo Mo Mo Mo Mo Mo Mo Mo Mo Mo Mo Mo Mo Mo Mo Mo Mo Mo Mo Mo Mo Mo Mo Mo Mo Mo Mo Mo Mo Mo Mo Mo Mo Mo Mo Mo Mo Mo Mo Mo Mo Mo Mo Mo Mo Mo Mo Mo Mo Mo Mo Mo Mo Mo Mo Mo Mo Mo Mo Mo Mo Mo Mo Mo Mo Mo Mo Mo Mo Mo Ti", "lowest_form_A": [[0.13, 4.9, 0.52], [1.66, 7.1, 0.65], [2.12, 0.15, 1.61], [0.5, 2.29, 1.95], [-0.29, 6.89, 24.42], [1.33, 4.75, 24.76], [2.45, 2.51, 25.72], [0.92, 0.31, 25.84], [3.28, 4.9, 0.52], [4.81, 7.1, 0.65], [5.27, 0.15, 1.61], [3.65, 2.29, 1.95], [2.86, 6.89, 24.42], [4.48, 4.75, 24.76], [5.6, 2.51, 25.72], [4.07, 0.31, 25.84], [6.44, 4.9, 0.52], [7.96, 7.1, 0.65], [8.42, 0.15, 1.61], [6.8, 2.29, 1.95], [6.01, 6.89, 24.42], [7.63, 4.75, 24.76], [8.75, 2.51, 25.72], [7.22, 0.31, 25.84], [1.88, 4.44, 2.56], [0.31, 6.64, 3.02], [-1.18, 8.76, 3.62], [1.96, 1.77, 4.16], [0.36, 3.91, 4.67], [1.92, 6.08, 5.19], [0.36, 8.23, 5.75], [0.35, 1.22, 6.29], [1.91, 3.37, 6.82], [0.32, 5.52, 7.32], [-1.26, 7.7, 7.87], [1.9, 0.68, 8.44], [0.3, 2.82, 8.98], [1.85, 4.98, 9.47], [1.5, 6.7, 11.94], [0.42, 0.14, 10.57], [1.8, 2.3, 11.2], [0.13, 4.36, 11.59], [-1.1, 6.68, 12.43], [0.64, 9.07, 12.6], [1.51, 4.28, 13.72], [-0.07, 2.09, 13.92], [-0.47, 9.03, 14.8], [1.19, 6.91, 15.21], [-0.25, 4.75, 15.79], [1.3, 2.57, 16.27], [2.8, 0.45, 16.86], [-0.34, 7.42, 17.4], [1.26, 5.28, 17.93], [-0.32, 3.12, 18.46], [1.24, 0.97, 19.02], [1.23, 7.98, 19.54], [-0.34, 5.82, 20.09], [1.23, 3.65, 20.61], [2.79, 1.49, 21.17], [-0.36, 8.52, 21.7], [1.24, 6.37, 22.22], [-0.34, 4.17, 22.74], [1.14, 2.05, 23.35], [1.13, 9.04, 23.8], [5.03, 4.44, 2.56], [3.46, 6.64, 3.02], [1.98, 8.76, 3.63], [5.11, 1.77, 4.16], [3.51, 3.92, 4.68], [5.07, 6.08, 5.2], [3.51, 8.23, 5.76], [3.5, 1.22, 6.28], [5.06, 3.38, 6.83], [3.48, 5.55, 7.38], [1.91, 7.7, 7.86], [5.05, 0.69, 8.41], [3.45, 2.83, 8.97], [5.03, 4.98, 9.52], [0.29, 7.17, 9.9], [3.54, 0.16, 10.53], [4.94, 2.29, 11.19], [3.3, 4.42, 11.56], [3.25, 6.47, 13.46], [3.7, 8.96, 12.59], [4.69, 4.22, 13.71], [3.08, 2.11, 13.89], [2.69, 9.07, 14.83], [4.49, 6.9, 15.46], [2.9, 4.72, 15.85], [4.45, 2.56, 16.28], [5.95, 0.44, 16.87], [2.8, 7.43, 17.44], [4.41, 5.25, 17.98], [2.83, 3.11, 18.48], [4.39, 0.96, 19.01], [4.38, 7.99, 19.55], [2.81, 5.82, 20.1], [4.38, 3.64, 20.62], [5.94, 1.5, 21.16], [2.78, 8.52, 21.7], [4.39, 6.37, 22.22], [2.81, 4.17, 22.74], [4.29, 2.05, 23.35], [4.28, 9.03, 23.8], [8.18, 4.44, 2.56], [6.61, 6.64, 3.02], [5.12, 8.76, 3.63], [8.26, 1.77, 4.16], [6.66, 3.92, 4.67], [8.22, 6.08, 5.2], [6.65, 8.23, 5.77], [6.66, 1.23, 6.28], [8.21, 3.37, 6.84], [6.63, 5.53, 7.36], [5.07, 7.68, 7.91], [8.22, 0.65, 8.44], [6.6, 2.83, 8.97], [8.16, 4.99, 9.5], [6.67, 7.13, 10.1], [6.67, 0.16, 10.48], [8.09, 2.26, 11.22], [6.5, 4.38, 11.58], [5.74, 6.67, 12.69], [6.95, 9.01, 12.66], [7.79, 4.31, 13.71], [6.22, 2.09, 13.99], [5.85, 9.07, 14.83], [7.49, 6.9, 15.18], [6.07, 4.73, 15.82], [7.61, 2.57, 16.28], [9.1, 0.46, 16.89], [5.99, 7.44, 17.46], [7.57, 5.27, 17.93], [5.98, 3.11, 18.46], [7.54, 0.96, 19.01], [7.54, 7.98, 19.54], [5.96, 5.81, 20.1], [7.53, 3.65, 20.62], [9.09, 1.5, 21.16], [5.94, 8.52, 21.7], [7.54, 6.37, 22.22], [5.96, 4.16, 22.75], [7.44, 2.05, 23.35], [7.43, 9.03, 23.8], [3.53, 7.13, 10.17]], "top_of_the_easiest_route_A": [[0.13, 4.9, 0.52], [1.66, 7.1, 0.65], [2.12, 0.15, 1.61], [0.5, 2.29, 1.95], [-0.29, 6.89, 24.42], [1.33, 4.75, 24.76], [2.45, 2.51, 25.72], [0.92, 0.31, 25.84], [3.28, 4.9, 0.52], [4.81, 7.1, 0.65], [5.27, 0.15, 1.61], [3.65, 2.29, 1.95], [2.86, 6.89, 24.42], [4.48, 4.75, 24.76], [5.6, 2.51, 25.72], [4.07, 0.31, 25.84], [6.44, 4.9, 0.52], [7.96, 7.1, 0.65], [8.42, 0.15, 1.61], [6.8, 2.29, 1.95], [6.01, 6.89, 24.42], [7.63, 4.75, 24.76], [8.75, 2.51, 25.72], [7.22, 0.31, 25.84], [1.92, 4.41, 2.57], [0.37, 6.61, 3.02], [-1.12, 8.72, 3.63], [2.03, 1.72, 4.17], [0.44, 3.86, 4.67], [2.01, 6.01, 5.2], [0.46, 8.17, 5.76], [0.47, 1.13, 6.27], [2.06, 3.28, 6.84], [0.48, 5.45, 7.34], [-1.08, 7.59, 7.88], [2.09, 0.57, 8.47], [0.51, 2.72, 8.92], [2.0, 4.89, 9.47], [0.57, 7.01, 10.08], [0.62, -0.14, 10.52], [0.25, 4.56, 11.52], [-0.78, 6.63, 12.83], [0.78, 8.76, 12.65], [1.22, 4.35, 13.73], [-0.48, 2.19, 14.06], [-0.62, 9.19, 14.76], [1.0, 7.02, 15.19], [-0.48, 4.88, 15.77], [1.07, 2.68, 16.34], [2.63, 0.5, 16.9], [-0.51, 7.54, 17.39], [1.09, 5.38, 17.92], [-0.48, 3.21, 18.47], [1.1, 1.03, 19.02], [1.11, 8.05, 19.55], [-0.46, 5.89, 20.08], [1.12, 3.72, 20.61], [2.69, 1.55, 21.18], [-0.45, 8.57, 21.7], [1.17, 6.42, 22.22], [-0.39, 4.21, 22.74], [1.09, 2.08, 23.35], [1.09, 9.06, 23.8], [5.07, 4.41, 2.57], [3.52, 6.6, 3.02], [2.03, 8.71, 3.62], [5.18, 1.72, 4.16], [3.59, 3.86, 4.69], [5.16, 6.01, 5.2], [3.61, 8.16, 5.75], [3.62, 1.14, 6.31], [5.2, 3.27, 6.84], [3.62, 5.44, 7.36], [2.08, 7.58, 7.88], [5.25, 0.58, 8.48], [3.61, 2.66, 9.11], [5.14, 4.87, 9.41], [3.74, 6.99, 10.13], [3.75, -0.1, 10.52], [6.4, 2.02, 11.94], [3.41, 4.48, 11.53], [2.37, 6.62, 12.77], [3.94, 8.94, 12.63], [4.37, 4.38, 13.75], [2.6, 2.19, 14.31], [2.54, 9.21, 14.74], [4.14, 7.05, 15.16], [2.68, 4.91, 15.81], [4.22, 2.7, 16.4], [5.78, 0.5, 16.91], [2.64, 7.55, 17.38], [4.24, 5.4, 17.93], [2.66, 3.21, 18.48], [4.25, 1.03, 19.03], [4.26, 8.06, 19.54], [2.69, 5.9, 20.08], [4.28, 3.72, 20.61], [5.84, 1.55, 21.17], [2.7, 8.57, 21.7], [4.32, 6.42, 22.22], [2.76, 4.21, 22.73], [4.24, 2.08, 23.35], [4.24, 9.06, 23.8], [8.22, 4.41, 2.56], [6.67, 6.61, 3.02], [5.18, 8.71, 3.62], [8.33, 1.72, 4.16], [6.74, 3.86, 4.68], [8.32, 6.02, 5.2], [6.76, 8.16, 5.76], [6.77, 1.13, 6.29], [8.34, 3.28, 6.82], [6.77, 5.44, 7.34], [5.22, 7.58, 7.89], [8.4, 0.56, 8.42], [6.79, 2.71, 9.0], [8.33, 4.9, 9.41], [6.88, 6.97, 10.1], [6.98, -0.13, 10.5], [8.61, 2.22, 11.05], [6.55, 4.55, 11.44], [5.53, 6.64, 12.89], [7.1, 8.82, 12.65], [7.51, 4.32, 13.7], [5.75, 2.17, 14.38], [5.69, 9.22, 14.73], [7.3, 7.02, 15.19], [5.83, 4.9, 15.8], [7.4, 2.69, 16.35], [8.93, 0.52, 16.86], [5.79, 7.55, 17.38], [7.39, 5.39, 17.92], [5.82, 3.21, 18.48], [7.4, 1.04, 19.02], [7.41, 8.05, 19.55], [5.85, 5.9, 20.08], [7.43, 3.72, 20.61], [8.99, 1.55, 21.17], [5.85, 8.57, 21.7], [7.47, 6.41, 22.22], [5.91, 4.21, 22.73], [7.39, 2.08, 23.35], [7.39, 9.06, 23.8], [1.63, 2.15, 11.52], [4.02, 1.94, 12.16]]}, "notes_on_the_results": {"doubts": ["For Ti as an interstitial, or on a site beside an interstitial Mo atom, at the boundary: its highest hop along [3-50] moves 4 atoms at once, by 7.2 Å in all, in a cell only 9.5 Å wide, so its barrier may depend on that width."]}, "run_times": ["search for forms and paths on the learned potential PET-MAD, 31 runs (127 to 145 atoms): 2 to 3,904 s each on 8 vCPUs (AMD EPYC, AMD EPYC 9755, Intel Xeon).", "search for forms and paths on the learned potential PET-MAD, 3 runs (143 to 145 atoms): 46 to 2,808 s each on 16 vCPUs (AMD EPYC, AMD EPYC 9755).", "force constants on the learned potential PET-MAD, from which DFT's optimiser starts, 36 runs (143 to 145 atoms): 34 to 219 s each on 8 vCPUs (AMD EPYC, AMD EPYC 9755, Intel Xeon).", "r²SCAN relaxations of forms, paths and saddles in the DFT code, 40 runs (143 to 145 atoms): 16 to 294 s each on one H100.", "r²SCAN single point, with a search for lower electronic states, in the DFT code, 30 runs (127 to 145 atoms): 36 to 69 s each on one H100.", "PBEsol stresses of the perfect crystal, for its lattice, in the DFT code (1 atoms): 5 s on 16 vCPUs (AMD EPYC).", "PBEsol single point, with a search for lower electronic states, in the DFT code, 12 runs (143 to 145 atoms): 24 to 38 s each on one H100.", "RPBE stresses of the perfect crystal, for its lattice, in the DFT code (1 atoms): 4 s on 16 vCPUs (AMD EPYC).", "RPBE single point, with a search for lower electronic states, in the DFT code, 12 runs (143 to 145 atoms): 24 to 39 s each on one H100.", "r²SCAN single point, with a search for lower electronic states, in the DFT code, 7 runs (127 to 144 atoms): 33 to 51 s each on one H200.", "r²SCAN relaxations of forms, paths and saddles in the DFT code, 8 runs (127 to 128 atoms): 226 to 912 s each on 8 vCPUs (AMD EPYC).", "PBEsol single point, with a search for lower electronic states, in the DFT code (128 atoms): 35 s on one H200.", "RPBE single point, with a search for lower electronic states, in the DFT code (128 atoms): 23 s on one H200.", "PBEsol single point, with a search for lower electronic states, in the DFT code, 4 runs (127 to 128 atoms): 105 to 200 s each on 16 vCPUs (AMD EPYC).", "RPBE single point, with a search for lower electronic states, in the DFT code, 4 runs (127 to 128 atoms): 136 to 144 s each on 16 vCPUs (AMD EPYC).", "r²SCAN single point, with a search for lower electronic states, in the DFT code (128 atoms): 265 s on 16 vCPUs (AMD EPYC)."]}